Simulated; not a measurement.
{"series": "Adsorption of the compounds MMe3 on amorphous Al₂O₃ with 7.2 OH per nm²", "what_changes": "the central atom M", "about": "These values are gathered from the members' own records, and the series may have further members that aren't given here. A pair of members is compared in the methods that have both. The methods disagree on it if two put it in opposite orders, each by more than any stated margin, and it's otherwise too close to tell if one is within that margin. Signs are counted likewise. A percentage is null where the mean size is within the margin. Agreement between methods doesn't show that they're right.", "quantities": [{"quantity": "adsorption energy, in eV", "methods_and_checks": ["Plane-wave PAW DFT, with one adsorbate in a periodic slab's cell. A learned potential proposed the poses, r²SCAN+rVV10 relaxed the best, and the other functionals took its lowest structure, which they relaxed again on metals and left as it was elsewhere, so another form may be lower in them. Each value is for the lowest structure found in which the adsorbate stays whole, counted from the clean slab and the free adsorbate, and is negative for binding. A member that reacted in every start, or in effect in its lowest structure, is missing. Reactions weren't searched for and no barrier was calculated, so a member with no remark on a lower product may be only metastable too. Members can also differ in their cell, as each one's coverage shows, and unlike surfaces in their slab's thickness and in how fully they're ended."], "members": [{"member": "BMe3", "note": "0.9 per nm²; B bonded to the surface's O at 1.64 Å; counted from a metastable form of the clean slab; its class is unchecked against measurements", "r²SCAN+rVV10": -0.99, "rev-vdW-DF2": -0.89, "RPBE-D3": -0.89, "HSE06-D3": -1.02, "ωB97M-V": -1.0}, {"member": "AlMe3", "note": "0.9 per nm²; Al bonded to the surface's O at 1.90 Å, with 1 O–H bond of the slab opened; counted from a metastable form of the clean slab; counted from the monomer, though its vapour can be largely dimers; the search also met a lower product of a reaction, at -1.95 eV in r²SCAN+rVV10; its class is unchecked against measurements", "r²SCAN+rVV10": -1.9, "rev-vdW-DF2": -1.6, "RPBE-D3": -1.59, "HSE06-D3": -1.93, "ωB97M-V": -1.89}, {"member": "GaMe3", "note": "0.9 per nm²; Ga bonded to the surface's O at 2.06 Å, with 1 O–H bond of the slab opened; counted from a metastable form of the clean slab; its class is unchecked against measurements", "r²SCAN+rVV10": -1.35, "rev-vdW-DF2": -1.08, "RPBE-D3": -1.06, "HSE06-D3": -1.38, "ωB97M-V": -1.34}, {"member": "InMe3", "note": "0.9 per nm²; In bonded to the surface's O at 2.29 Å, with 1 O–H bond of the slab opened; counted from a metastable form of the clean slab; the search also met a lower product of a reaction, at -1.37 eV in r²SCAN+rVV10; its class is unchecked against measurements", "r²SCAN+rVV10": -1.33, "rev-vdW-DF2": -1.03, "RPBE-D3": -1.07, "HSE06-D3": -1.37, "ωB97M-V": -1.36}], "agreement": {"margin": 0.05, "all methods": {"on_each_member's_sign": {"agree": 4, "disagree": 0}, "on_each_pair's_order": {"agree": 5, "disagree": 0, "too_close_to_tell": 1}}, "rev-vdW-DF2 against r²SCAN+rVV10": {"on_each_member's_sign": {"agree": 4, "disagree": 0}, "on_each_pair's_order": {"agree": 5, "disagree": 0, "too_close_to_tell": 1}, "mean_difference": 0.242, "mean_absolute_difference_as_percent_of_the_mean_size": 17.4, "mean_absolute_difference_in_changes_between_members_as_percent_of_their_mean_size": 22.9}, "RPBE-D3 against r²SCAN+rVV10": {"on_each_member's_sign": {"agree": 4, "disagree": 0}, "on_each_pair's_order": {"agree": 5, "disagree": 0, "too_close_to_tell": 1}, "mean_difference": 0.24, "mean_absolute_difference_as_percent_of_the_mean_size": 17.2, "mean_absolute_difference_in_changes_between_members_as_percent_of_their_mean_size": 24.0}, "HSE06-D3 against r²SCAN+rVV10": {"on_each_member's_sign": {"agree": 4, "disagree": 0}, "on_each_pair's_order": {"agree": 5, "disagree": 0, "too_close_to_tell": 1}, "mean_difference": -0.0325, "mean_absolute_difference_as_percent_of_the_mean_size": 2.3, "mean_absolute_difference_in_changes_between_members_as_percent_of_their_mean_size": 1.1}, "ωB97M-V against r²SCAN+rVV10": {"on_each_member's_sign": {"agree": 4, "disagree": 0}, "on_each_pair's_order": {"agree": 5, "disagree": 0, "too_close_to_tell": 1}, "mean_difference": -0.005, "mean_absolute_difference_as_percent_of_the_mean_size": 1.1, "mean_absolute_difference_in_changes_between_members_as_percent_of_their_mean_size": 5.1}}}]}